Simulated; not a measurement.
{"formula": "Ba4GdPt3O12", "space_group": "C2/m", "property": "plasma frequency and Fermi velocity", "method": {"name": "r²SCAN", "program": "The DFT code and BoltzTraP2 26.3.1", "known_error": "In our tests on 28 metals, its plasma frequencies missed the measured ones by 13% in the median and were mostly too high, most of all in the magnets Fe and FeSn, at 1.7 and 2.6 times the measured."}, "notes": ["BoltzTraP2 interpolated the bands from 1398 irreducible k-points. The sums over the Fermi surface are at 300 K, without spin–orbit coupling. The plasma frequency is Drude's, unscreened. All electrons are taken to have one mean free path λ, which isn't calculated. Correlations that make electrons heavier are left out.", "These are the figures of the magnetic order that is given, and can change much with that order.", "The remaining notes are on the crystal's structure and ground state.", "Without a U, r²SCAN can turn an insulating oxide or halide with moments into a metal.", "r²SCAN can choose the wrong magnetic order in a metal."], "caution": "The crystal's structure or ground state is in some doubt; see the notes after the results.", "structure": {"cell": {"a": 10.203, "b": 5.863, "c": 11.129, "beta": 113.54}, "sites": [["Ba", "4i", 0.1313, 0, 0.3737], ["Ba", "4i", 0.2739, 0, 0.8618], ["Gd", "2a", 0, 0, 0], ["Pt", "2d", 0, 0.5, 0.5], ["Pt", "4i", 0.4334, 0, 0.235], ["O", "4i", 0.2396, 0, 0.095], ["O", "4i", 0.376, 0, 0.6038], ["O", "8j", 0.0066, 0.2593, 0.8561], ["O", "8j", 0.1119, 0.2778, 0.6451]], "relaxed_in": "r²SCAN", "starting_structure": "a guess, made by putting other elements into another crystal's structure, and relaxing or resizing it with learned potentials"}, "values": {"plasma_frequency_eV": 0.71, "rms_fermi_velocity_1e5_m_per_s": 0.96, "resistivity_times_mean_free_path_1e-16_ohm_m2": 100, "lowest_plasma_frequency_eV": 0.52, "highest_plasma_frequency_eV": 0.98, "resistivity_times_mean_free_path_along_best_axis_1e-16_ohm_m2": 56.6, "resistivity_times_mean_free_path_along_worst_axis_1e-16_ohm_m2": 174, "spin_polarisation_of_current_percent": 94}, "ground_state": {"method": "r²SCAN", "program": "dft", "energy_above_hull_meV_per_atom": 7, "magnetic_order": "ferromagnetic"}, "notes_on_the_results": {"notes": ["The plasma frequency is 0.98 eV at 3° from the normal to the ab plane, 0.54 at 3° from a and 0.52 along b, with a root mean square of 0.71.", "The resistivity times λ is 56.6 × 10⁻¹⁶ Ω m² at 2° from the normal to the ab plane, 155 at 2° from a and 174 along b, with a harmonic mean of 100.", "The mean plasma frequency is 0.70 eV for the majority spin and 0.13 eV for the minority spin, which add in squares. In these sums the two spins have 0.30 and 0.02 states per eV and atom, with root-mean-square velocities of 0.98 and 0.66 × 10⁵ m/s. With one relaxation time, the current's spin polarisation is 94%, in favour of the majority spin.", "The remaining notes are on the crystal's structure and ground state.", "The ground state's Fermi level lies about 0.2 eV below a gap of about 2.3 eV, with 1 hole between them for every 20 atoms. A functional without exact exchange, or a high symmetry, can spread out a carrier that the real crystal traps."]}, "run_times": {"this_property": ["r²SCAN single point with band energies, 10 runs (20 atoms, 576 k-points, spin-polarised): from 68 s (bands at 259 k-points) to 3.8 min (bands at 204 k-points) on 16 vCPUs, summing to 19 min.", "BoltzTraP2, band interpolation and Boltzmann transport, 4 runs (20 atoms, 11 bands): from 4 s (69 irreducible k-points) to 10 s (1,398 irreducible k-points) on 4 vCPUs (AMD EPYC), summing to 23 s.", "Together these used 5.2 vCPU-hours."]}}